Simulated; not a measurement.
{"formula": "Pd4Ag3Al", "space_group": "I4/mmm", "property": "plasma frequency and Fermi velocity", "method": {"name": "r²SCAN", "program": "The DFT code and BoltzTraP2 26.3.1", "known_error": "In our tests on 28 metals, its plasma frequencies missed the measured ones by 13% in the median and were mostly too high, most of all in the magnets Fe and FeSn, at 1.7 and 2.6 times the measured."}, "notes": ["BoltzTraP2 interpolated the bands from 2669 irreducible k-points. The sums over the Fermi surface are at 300 K, without spin–orbit coupling. The plasma frequency is Drude's, unscreened. All electrons are taken to have one mean free path λ, which isn't calculated. Correlations that make electrons heavier are left out."], "structure": {"cell": {"a": 4.195, "c": 14.141}, "sites": [["Pd", "8g", 0, 0.5, 0.1167], ["Ag", "2a", 0, 0, 0], ["Ag", "4e", 0, 0, 0.2497], ["Al", "2b", 0, 0, 0.5]], "relaxed_in": "r²SCAN", "starting_structure": "a guess, made by putting other elements into a known structure and scaling its cell"}, "values": {"plasma_frequency_eV": 5.4, "rms_fermi_velocity_1e5_m_per_s": 8.29, "resistivity_times_mean_free_path_1e-16_ohm_m2": 15.1, "lowest_plasma_frequency_eV": 5.16, "highest_plasma_frequency_eV": 5.85, "resistivity_times_mean_free_path_along_best_axis_1e-16_ohm_m2": 12.9, "resistivity_times_mean_free_path_along_worst_axis_1e-16_ohm_m2": 16.4}, "ground_state": {"method": "r²SCAN", "program": "dft", "energy_above_hull_meV_per_atom": 37, "magnetic_order": "none"}, "notes_on_the_results": {"notes": ["The plasma frequency is 5.16 eV in the ab plane and 5.85 along c, with a root mean square of 5.40. On their own k-mesh, these sums have 0.25 states per eV and atom at the Fermi level.", "The resistivity times λ is 16.4 × 10⁻¹⁶ Ω m² in the ab plane and 12.9 along c, with a harmonic mean of 15.1."]}, "run_times": {"this_property": ["r²SCAN single point with band energies, 2 runs (8 atoms, 400 k-points): 14 s (bands at 65 k-points) and 22 s (bands at 161 k-points) on 4 vCPUs (AMD EPYC).", "r²SCAN single point with band energies, 9 runs (8 atoms, 400 k-points): from 11 s (bands at 320 k-points) to 16 s (bands at 1,066 k-points) on 16 vCPUs (AMD EPYC), summing to 2.1 min.", "BoltzTraP2, band interpolation and Boltzmann transport, 5 runs (8 atoms): from 9 s (4 bands, 65 irreducible k-points) to 65 s (5 bands, 2,669 irreducible k-points) on 4 vCPUs (AMD EPYC), summing to 1.9 min.", "Together these used 44 vCPU-minutes."]}}